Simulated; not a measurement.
{"formula": "Y2Sc3Ge4", "space_group": "Pnma", "property": "orbital make-up of the electronic states", "method": {"name": "r²SCAN, with Löwdin's projections of the states", "program": "our DFT code", "known_error": "In our tests on 61 crystals, our DFT code and VASP agreed within 0.05 eV on a centre and 1 point on a share nine times in ten, but another choice of orbitals often changes a share by 10 to 60% of itself, and typically moves a centre by 0.1 eV, or by 0.3 for an early metal's d and 0.7 for a metal's p."}, "notes": ["Our DFT code projects the states on free atoms' orbitals, made orthogonal by Löwdin's method, and our own script averages over energy, so counts and shares are approximate.", "A shell's centre is the mean energy of the middle 80% of its filled states, over all its element's atoms, and its marks are the means around their 10% and 90% points. Its count includes its share of the bonds, so a formally empty shell has one too.", "Energies are from the Fermi level, and states are counted down to −17 eV. A shell may have gaps between its marks, so its centre is a mean and needn't be a level. Weight in a distant band can pull a mark far out, and the centre too.", "Densities of states are of both spins, and are converged to about 5%, except beside narrow peaks and in dips. Those at the Fermi level are averaged over about 0.1 eV, so beside a steep edge they take in its tail.", "The rest of the states lies in shells that aren't named, such as most elements' outer s, or in no orbital, as between the atoms. Most metals' empty p shells aren't projected on, so their neighbours' counts and shares take in part of that weight.", "The d shells of Y and Sc are wide enough to take in part of the neighbours' states, so their weight in the filled states and at the Fermi level can be too high."], "structure": {"cell": {"a": 7.278, "b": 14.079, "c": 7.439}, "sites": [["Y", "8d", 0.0097, 0.0968, 0.1789], ["Sc", "4c", 0.1895, 0.25, 0.5036], ["Sc", "8d", 0.1464, 0.6232, 0.3358], ["Ge", "4c", 0.0537, 0.25, 0.8732], ["Ge", "4c", 0.317, 0.25, 0.1373], ["Ge", "8d", 0.1927, 0.0427, 0.5429]], "relaxed_in": "r²SCAN", "starting_structure": "a guess, made by putting other elements into another crystal's structure, and relaxing or resizing it with learned potentials"}, "values": {"filled_shells": {"Y 4d": {"electrons_per_atom": 2.1, "centre_eV": -2.27, "lower_mark_eV": -7.3, "upper_mark_eV": -0.3}, "Sc 3d": {"electrons_per_atom": 1.8, "centre_eV": -1.75, "lower_mark_eV": -5.8, "upper_mark_eV": -0.2}, "Ge 4s": {"electrons_per_atom": 1.4, "centre_eV": -8.45, "lower_mark_eV": -9.7, "upper_mark_eV": -6.4}, "Ge 4p": {"electrons_per_atom": 3.2, "centre_eV": -2.3, "lower_mark_eV": -4.2, "upper_mark_eV": -0.9}}, "states_at_the_fermi_level_per_eV_per_atom": 0.47, "mean_states_per_eV_per_atom_in_ranges_from_the_fermi_level": {"−1.5 to 0 eV": 0.57, "−0.3 to 0 eV": 0.67, "0 to 0.3 eV": 0.4, "0 to 1.5 eV": 0.56}, "shares_at_the_fermi_level_percent": {"Sc 3d": 46, "Ge 4p": 27, "Y 4d": 21, "Ge 4s": 2, "the rest": 5}, "states_at_the_fermi_level_per_eV_per_atom_of_its_element": {"Y 4d": 0.44, "Sc 3d": 0.65, "Ge 4s": 0.017, "Ge 4p": 0.28}}, "ground_state": {"method": "r²SCAN", "program": "our DFT code", "energy_above_hull_meV_per_atom": 0, "magnetic_order": "none"}, "notes_on_the_results": {"notes": ["Within 1.5 eV of the Fermi level the density of states, per eV and atom and averaged over about 0.1 eV, is highest (1.20) at the lower end of that range. Within 1.5 eV of the Fermi level it is lowest (0.12) at −0.65 eV."]}, "run_times": {"this_property": ["Our DFT code, r²SCAN single point with density of states (36 atoms, 75 k-points, 405-point k-mesh for the density of states): 8.0 min on 16 vCPUs (Intel Xeon)."]}}